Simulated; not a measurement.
{"formula": "Gd2CdS4", "space_group": "Fd-3m", "property": "band gap", "method": {"name": "HSE06, without phonons or spin–orbit coupling", "program": "dft", "known_error": "In our tests on 150 semiconductors to which it gave 1 to 4 eV, HSE06 missed the measured gap by 0.3 eV on average, and was up to about 1 eV too narrow in ionic ones."}, "notes": ["HSE06 with spin–orbit coupling isn't set up here for magnets.", "The remaining notes are on the crystal's structure and ground state.", "r²SCAN+rVV10 can choose the wrong magnetic order, or give one to a crystal that really has none."], "caution": "The crystal's structure or ground state is in some doubt; see the notes after the results.", "structure": {"origin_choice": 2, "cell": {"a": 11.294}, "sites": [["Gd", "16c", 0, 0, 0], ["Cd", "8b", 0.375, 0.375, 0.375], ["S", "32e", 0.244, 0.244, 0.244]], "relaxed_in": "r²SCAN+rVV10", "starting_structure": "a guess, made by putting other elements into another crystal's structure, and relaxing or resizing it with learned potentials"}, "values": {"band_gap_eV": 2.0, "gap_type": "direct", "valence_top_at": "Γ", "conduction_bottom_at": "Γ", "least_direct_gap_eV": 2.0, "band_gap_with_spin_orbit_eV": null}, "ground_state": {"method": "r²SCAN+rVV10", "program": "dft", "energy_above_hull_meV_per_atom": 42, "band_gap_eV": 1.47, "magnetic_order": "antiferromagnetic"}, "notes_on_the_results": {"notes": ["The remaining notes are on the crystal's structure and ground state.", "Learned potentials relaxed some other structures of this formula and put them higher, and DFT didn't calculate them, so one may still be lower."]}, "run_times": {"this_property": ["HSE06 single point with band energies (14 atoms, 3×3×3 k-mesh, bands at 3 k-points, spin-polarised): 55 s on 16 vCPUs (Intel Xeon)."]}}